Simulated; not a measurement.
{"series": "Co clusters on bare hexagonal La₂O₃(0001)", "what_changes": "the number of atoms", "about": "These values are gathered from the members' own records, and the series may have further members that aren't given here. A pair of members is compared in the methods that have both. The methods disagree on it if two put it in opposite orders, each by more than any stated margin, and it's otherwise too close to tell if one is within that margin. Signs are counted likewise. A percentage is null where the mean size is within the margin. Agreement between methods doesn't show that they're right.", "quantities": [{"quantity": "binding of the last atom, against a lone adatom, in eV", "methods_and_checks": ["Slab DFT in our DFT code, on the lowest flat and heaped clusters that a search with learned potentials and DFT found. Each semilocal method relaxed those, and any hybrid's or VASP's values are single points. A positive binding is a gain. One that breaks or much stretches a bond of the slab counts as reacted, and is used only where no other was found, or where most clusters react. A cluster is heaped if an atom sits on top of others, or stands over 1.2 Å above one and clearly further from the slab, so an upright one counts. Any other is called flat, and can be tilted, puckered or even three-dimensional. Either may be a saddle. This method missed our own marks against measurements. In r²SCAN+rVV10, dimers' binding on metals had a median error of 47% (0.09 eV; always guessing the measured median gives 34%), too strong in 6 of 14, with the right sign in 10 of 11 changes over 0.1 eV. Lone atoms' binding, nearly all on metals, had a median error of 26% (0.53 eV; always guessing the measured median gives 15%), too strong in 21 of 26, with the right sign in 48 of 62 changes over 0.1 eV. Whether the flat cluster of six is the lower gave the observed wetting in 50 of 59 pairs, and wrongly said 'wets' in 9 and 'does not wet' in 0, while guessing that metals alone are wetted gets 50. No nitride, silica or passivated face was among these. The search can miss a form's lowest cluster, and the slab, its mesh or a sheet's cell can be too small. A search of twice the effort from another seed, on 25 random pairs whose surface mostly stays intact, ended over 0.1 eV lower for 8 of 129 structures and as much higher for 1 (by at most 1.2 eV, or 11% of that one's binding against free atoms). It found 6 forms that the first hadn't, and missed 3. With a denser mesh (and a metal one layer thicker) or a wider sheet, the binding per atom of 12 clusters of four against free atoms moved by at most 0.09 eV (2%). Heaped less flat moved by at most 0.11 eV (10% of its mean size), but for one case whose new search missed the lowest heap, by 2.0 eV."], "members": [{"member": "2 atoms", "r²SCAN+rVV10": 1.35, "PBEsol": 2.66, "rev-vdW-DF2": 2.22, "HSE06+D3(BJ)": 0.93}, {"member": "3 atoms", "r²SCAN+rVV10": 1.98, "PBEsol": 3.03, "rev-vdW-DF2": 2.61}, {"member": "4 atoms", "note": "Its own record lists doubts.", "r²SCAN+rVV10": 1.5, "PBEsol": 2.67, "rev-vdW-DF2": 2.36}, {"member": "5 atoms", "note": "Its own record lists doubts.", "r²SCAN+rVV10": 1.75, "PBEsol": 2.52, "rev-vdW-DF2": 2.09}, {"member": "6 atoms", "note": "Its own record lists doubts.", "r²SCAN+rVV10": 1.87, "PBEsol": 2.82, "rev-vdW-DF2": 2.48}], "agreement": {"margin": 0.05, "all methods": {"on_each_member's_sign": {"agree": 5, "disagree": 0}, "on_each_pair's_order": {"agree": 7, "disagree": 2, "too_close_to_tell": 1}}, "PBEsol against r²SCAN+rVV10": {"on_each_member's_sign": {"agree": 5, "disagree": 0}, "on_each_pair's_order": {"agree": 7, "disagree": 2, "too_close_to_tell": 1}, "mean_difference": 1.05, "mean_absolute_difference_as_percent_of_the_mean_size": 62.1, "mean_absolute_difference_in_changes_between_members_as_percent_of_their_mean_size": 79.8}, "rev-vdW-DF2 against r²SCAN+rVV10": {"on_each_member's_sign": {"agree": 5, "disagree": 0}, "on_each_pair's_order": {"agree": 8, "disagree": 2}, "mean_difference": 0.662, "mean_absolute_difference_as_percent_of_the_mean_size": 39.2, "mean_absolute_difference_in_changes_between_members_as_percent_of_their_mean_size": 80.4}}}, {"quantity": "energy per atom over the bulk metal, in eV", "methods_and_checks": ["Slab DFT in our DFT code, on the lowest flat and heaped clusters that a search with learned potentials and DFT found. Each semilocal method relaxed those, and any hybrid's or VASP's values are single points. A positive binding is a gain. One that breaks or much stretches a bond of the slab counts as reacted, and is used only where no other was found, or where most clusters react. A cluster is heaped if an atom sits on top of others, or stands over 1.2 Å above one and clearly further from the slab, so an upright one counts. Any other is called flat, and can be tilted, puckered or even three-dimensional. Either may be a saddle. This method missed our own marks against measurements. In r²SCAN+rVV10, dimers' binding on metals had a median error of 47% (0.09 eV; always guessing the measured median gives 34%), too strong in 6 of 14, with the right sign in 10 of 11 changes over 0.1 eV. Lone atoms' binding, nearly all on metals, had a median error of 26% (0.53 eV; always guessing the measured median gives 15%), too strong in 21 of 26, with the right sign in 48 of 62 changes over 0.1 eV. Whether the flat cluster of six is the lower gave the observed wetting in 50 of 59 pairs, and wrongly said 'wets' in 9 and 'does not wet' in 0, while guessing that metals alone are wetted gets 50. No nitride, silica or passivated face was among these. The search can miss a form's lowest cluster, and the slab, its mesh or a sheet's cell can be too small. A search of twice the effort from another seed, on 25 random pairs whose surface mostly stays intact, ended over 0.1 eV lower for 8 of 129 structures and as much higher for 1 (by at most 1.2 eV, or 11% of that one's binding against free atoms). It found 6 forms that the first hadn't, and missed 3. With a denser mesh (and a metal one layer thicker) or a wider sheet, the binding per atom of 12 clusters of four against free atoms moved by at most 0.09 eV (2%). Heaped less flat moved by at most 0.11 eV (10% of its mean size), but for one case whose new search missed the lowest heap, by 2.0 eV."], "members": [{"member": "2 atoms", "r²SCAN+rVV10": 2.45, "PBEsol": 2.76, "rev-vdW-DF2": 2.56}, {"member": "3 atoms", "r²SCAN+rVV10": 2.02, "PBEsol": 2.2, "rev-vdW-DF2": 2.06}, {"member": "4 atoms", "note": "Its own record lists doubts.", "r²SCAN+rVV10": 1.92, "PBEsol": 2.0, "rev-vdW-DF2": 1.87}, {"member": "5 atoms", "note": "Its own record lists doubts.", "r²SCAN+rVV10": 1.81, "PBEsol": 1.92, "rev-vdW-DF2": 1.82}, {"member": "6 atoms", "note": "Its own record lists doubts.", "r²SCAN+rVV10": 1.72, "PBEsol": 1.81, "rev-vdW-DF2": 1.71}], "agreement": {"margin": 0.04, "all methods": {"on_each_member's_sign": {"agree": 5, "disagree": 0}, "on_each_pair's_order": {"agree": 10, "disagree": 0}}, "PBEsol against r²SCAN+rVV10": {"on_each_member's_sign": {"agree": 5, "disagree": 0}, "on_each_pair's_order": {"agree": 10, "disagree": 0}, "mean_difference": 0.154, "mean_absolute_difference_as_percent_of_the_mean_size": 7.8, "mean_absolute_difference_in_changes_between_members_as_percent_of_their_mean_size": 32.9}, "rev-vdW-DF2 against r²SCAN+rVV10": {"on_each_member's_sign": {"agree": 5, "disagree": 0}, "on_each_pair's_order": {"agree": 10, "disagree": 0}, "mean_difference": 0.02, "mean_absolute_difference_as_percent_of_the_mean_size": 2.2, "mean_absolute_difference_in_changes_between_members_as_percent_of_their_mean_size": 22.2}}}, {"quantity": "heaped less flat, for the whole cluster (positive if flat is lower), in eV", "methods_and_checks": ["Slab DFT in our DFT code, on the lowest flat and heaped clusters that a search with learned potentials and DFT found. Each semilocal method relaxed those, and any hybrid's or VASP's values are single points. A positive binding is a gain. One that breaks or much stretches a bond of the slab counts as reacted, and is used only where no other was found, or where most clusters react. A cluster is heaped if an atom sits on top of others, or stands over 1.2 Å above one and clearly further from the slab, so an upright one counts. Any other is called flat, and can be tilted, puckered or even three-dimensional. Either may be a saddle. This method missed our own marks against measurements. In r²SCAN+rVV10, dimers' binding on metals had a median error of 47% (0.09 eV; always guessing the measured median gives 34%), too strong in 6 of 14, with the right sign in 10 of 11 changes over 0.1 eV. Lone atoms' binding, nearly all on metals, had a median error of 26% (0.53 eV; always guessing the measured median gives 15%), too strong in 21 of 26, with the right sign in 48 of 62 changes over 0.1 eV. Whether the flat cluster of six is the lower gave the observed wetting in 50 of 59 pairs, and wrongly said 'wets' in 9 and 'does not wet' in 0, while guessing that metals alone are wetted gets 50. No nitride, silica or passivated face was among these. The search can miss a form's lowest cluster, and the slab, its mesh or a sheet's cell can be too small. A search of twice the effort from another seed, on 25 random pairs whose surface mostly stays intact, ended over 0.1 eV lower for 8 of 129 structures and as much higher for 1 (by at most 1.2 eV, or 11% of that one's binding against free atoms). It found 6 forms that the first hadn't, and missed 3. With a denser mesh (and a metal one layer thicker) or a wider sheet, the binding per atom of 12 clusters of four against free atoms moved by at most 0.09 eV (2%). Heaped less flat moved by at most 0.11 eV (10% of its mean size), but for one case whose new search missed the lowest heap, by 2.0 eV."], "members": [{"member": "3 atoms", "r²SCAN+rVV10": 0.88, "rev-vdW-DF2": 0.65}, {"member": "4 atoms", "note": "Its own record lists doubts.", "r²SCAN+rVV10": -0.18, "PBEsol": -0.25, "rev-vdW-DF2": -0.32, "HSE06+D3(BJ)": 0.47}, {"member": "5 atoms", "note": "Its own record lists doubts.", "r²SCAN+rVV10": -0.3, "PBEsol": -0.3, "rev-vdW-DF2": -0.5}, {"member": "6 atoms", "note": "Its own record lists doubts.", "r²SCAN+rVV10": -0.43, "PBEsol": -0.83, "rev-vdW-DF2": -0.72, "HSE06+D3(BJ)": 0.63}], "agreement": {"margin": 0.05, "all methods": {"on_each_member's_sign": {"agree": 2, "disagree": 2}, "on_each_pair's_order": {"agree": 4, "disagree": 1, "too_close_to_tell": 1}}, "rev-vdW-DF2 against r²SCAN+rVV10": {"on_each_member's_sign": {"agree": 4, "disagree": 0}, "on_each_pair's_order": {"agree": 6, "disagree": 0}, "mean_difference": -0.215, "mean_absolute_difference_as_percent_of_the_mean_size": 48.0, "mean_absolute_difference_in_changes_between_members_as_percent_of_their_mean_size": 11.9}, "PBEsol against r²SCAN+rVV10": {"on_each_member's_sign": {"agree": 3, "disagree": 0}, "on_each_pair's_order": {"agree": 2, "disagree": 0, "too_close_to_tell": 1}, "mean_difference": -0.157, "mean_absolute_difference_as_percent_of_the_mean_size": 51.6, "mean_absolute_difference_in_changes_between_members_as_percent_of_their_mean_size": 160.0}, "HSE06+D3(BJ) against r²SCAN+rVV10": {"on_each_member's_sign": {"agree": 0, "disagree": 2}, "on_each_pair's_order": {"agree": 0, "disagree": 1}, "mean_difference": 0.855, "mean_absolute_difference_as_percent_of_the_mean_size": 280.3, "mean_absolute_difference_in_changes_between_members_as_percent_of_their_mean_size": 164.0}}}]}